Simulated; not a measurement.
{"property": "segregation of a dopant, solute or vacancy to a planar fault", "host": "CdTe", "host_structure": "zinc-blende", "fault": "coherent twin boundary on (1 1 1)", "guest": "Sb on a site of Te, at a charge of −1", "series": ["Guests on sites of Te at the coherent twin boundary on (1 1 1) in zinc-blende CdTe"], "definition": "A segregation energy is that of the cell with the guest at a site, less that with it at the reference, 9.0 Å from the fault's middle. A negative one means that the fault binds the guest. The twin is a rotated one, which keeps the crystal's polarity. The cell has a uniform background of opposite charge, and no free carriers. The record is for this charge alone, which needn't be the stable one. The fault is polar: in r²SCAN an electron's potential energy steps by +0.008 eV across it, as the height rises towards the cation face. So a negative guest lies 0.008 eV higher anywhere above the fault, until free carriers screen the step. Its energies are shifted to count from the crystal on the other side, with the repeated cell's own field taken out. Every method takes r²SCAN's step, so they agree more than they otherwise would.", "method": "r²SCAN, with plane waves and PAW, in a fixed periodic cell of 240 sites, in which the faults lie 19 Å apart and the guest 16.1 Å from its images. The learned potential PET-MAD, which knows no charge, relaxed 20 starts, with the guest or its neighbours pushed off each site. r²SCAN relaxed every atom, from each ideal site, shaken and without symmetry. The plane waves faded out smoothly about a cutoff of 390 eV, with Gaussian smearing of 0.01 eV, and energies are taken to zero width. The k-mesh was 2×2×1, shifted off Γ. The DFT code's search for lower electronic states ran on each final structure, and included magnetic ones. HSE06 and PBEsol repeated the main sites as single points on r²SCAN's structures, at 300 and 300 eV. The structures were scaled by 0.990 for PBEsol, which brings the pure host to that functional's own volume. There is no spin–orbit coupling, and no vibration or temperature. Neighbours are listed out to 3.46 Å, or to 1.22 times the nearest one's distance if that is more.", "known_errors": "No segregation energy has been checked against a measurement. Wider or longer cells moved ten guests' energies by 0.003 eV (3%) on average, and at most by 0.019. A search with about three times the starts, and harder shakes, changed one of 32 cases drawn at random by over 0.01 eV: an interstitial H, by 0.08. None of those guests had a lone pair.", "segregation_energy_on_the_site_nearest_the_fault's_middle_eV": {"r2SCAN": 0.014, "HSE06": 0.013, "PBEsol": 0.014}, "agreement": "The methods agree on the sign. They span 0.001, or 7% of their mean size.", "lowest_site_near_the_fault": {"height_ang": -2.37, "segregation_energy_eV": {"r2SCAN": 0.008, "HSE06": 0.007, "PBEsol": 0.008}}, "sites": [{"height_ang": 1.42, "segregation_energy_eV": {"r2SCAN": 0.014, "HSE06": 0.013, "PBEsol": 0.014}, "r2SCAN": {"without_the_guest": {"stacking": "hexagonal", "neighbours_ang": "4 Cd at 2.841", "bader_charge_e": -0.62}, "neighbours_ang": "3 Cd at 2.730, 1 Cd at 2.735", "move_off_the_site_ang": 0.0, "bader_charge_e": -0.48, "gap_on_a_mesh_that_misses_the_band_edges_eV": 1.42}}, {"height_ang": -2.37, "segregation_energy_eV": {"r2SCAN": 0.008, "HSE06": 0.007, "PBEsol": 0.008}, "r2SCAN": {"without_the_guest": {"stacking": "cubic", "neighbours_ang": "4 Cd at 2.841", "bader_charge_e": -0.62}, "neighbours_ang": "4 Cd at 2.730", "move_off_the_site_ang": 0.0, "bader_charge_e": -0.48, "gap_on_a_mesh_that_misses_the_band_edges_eV": 1.42}}, {"height_ang": 5.21, "segregation_energy_eV": {"r2SCAN": 0.008}, "r2SCAN": {"without_the_guest": {"stacking": "cubic", "neighbours_ang": "4 Cd at 2.840", "bader_charge_e": -0.62}, "neighbours_ang": "4 Cd at 2.729", "move_off_the_site_ang": 0.01, "bader_charge_e": -0.48, "gap_on_a_mesh_that_misses_the_band_edges_eV": 1.43}}, {"height_ang": -6.16, "segregation_energy_eV": {"r2SCAN": 0.0}, "r2SCAN": {"without_the_guest": {"stacking": "cubic", "neighbours_ang": "4 Cd at 2.840", "bader_charge_e": -0.62}, "neighbours_ang": "4 Cd at 2.729", "move_off_the_site_ang": 0.01, "bader_charge_e": -0.48, "gap_on_a_mesh_that_misses_the_band_edges_eV": 1.43}}, {"height_ang": 8.99, "role": "the reference", "stands_at_eV": 0.008, "r2SCAN": {"without_the_guest": {"stacking": "cubic", "neighbours_ang": "4 Cd at 2.840", "bader_charge_e": -0.62}, "neighbours_ang": "4 Cd at 2.730", "move_off_the_site_ang": 0.01, "bader_charge_e": -0.48, "gap_on_a_mesh_that_misses_the_band_edges_eV": 1.43}}], "clean_fault_r2SCAN": {"energy_mJ_per_m2": 4.6, "expansion_along_the_normal_ang": 0.01, "volume_for_each_site_ang3": 35.27}, "perfect_crystal_r2SCAN": {"space_group": "F-43m (216)", "unstrained_cell_to_which_the_indices_refer": {"a_ang": 6.558, "b_ang": 6.558, "c_ang": 6.558, "alpha": 90.0, "beta": 90.0, "gamma": 90.0}, "bulk_modulus_at_fixed_shape_and_sites_GPa": 40, "unstrained_gap_eV": 1.17}, "structures_r2SCAN": {"about": "The atoms are those nearest the guest, in Å from it, with z along the fault's normal.", "cell_ang": [[13.911, -8.031, 0.0], [0.0, 16.063, 0.0], [0.0, 0.0, 37.88]], "at_a_height_of_1.42_ang": ["Sb 0.000 0.000 0.000", "Cd 2.229 1.288 0.908", "Cd -0.002 -2.574 0.909", "Cd -2.228 1.288 0.911", "Cd -0.003 0.002 -2.735", "Te 2.305 -4.033 0.008", "Te -4.646 0.022 0.008", "Te -2.307 -4.034 0.008", "Te 2.341 4.015 0.008", "Te 4.647 0.022 0.008", "Te -2.342 4.015 0.008", "Te 0.000 -2.698 3.787", "Te 2.338 1.351 3.787", "Te -2.338 1.352 3.788", "Te 2.309 1.335 -3.820", "Te -0.001 -2.667 -3.821", "Te -2.313 1.336 -3.822"], "at_the_reference": ["Sb 0.000 0.000 0.000", "Cd 2.231 1.288 0.902", "Cd 0.000 0.000 -2.730", "Cd -0.001 -2.576 0.903", "Cd -2.231 1.288 0.902", "Te 2.308 -4.032 0.008", "Te 2.338 1.350 3.782", "Te 2.338 4.016 0.007", "Te 4.647 0.017 0.008", "Te -4.647 0.017 0.008", "Te -2.338 4.016 0.007", "Te -2.309 -4.033 0.007", "Te 0.000 -2.701 3.783", "Te -2.339 1.350 3.783", "Te -2.312 -1.334 -3.809", "Te 2.311 -1.334 -3.809", "Te 0.000 2.669 -3.809"]}, "run_times": ["r²SCAN relaxation of the perfect crystal, in the DFT code (2 atoms): 9 s on 8 vCPUs (AMD EPYC).", "r²SCAN relaxation of a fault, with single points of it and of the perfect crystal, in the DFT code, 2 runs (20 to 36 atoms): 92 to 257 s each on 16 vCPUs (AMD EPYC).", "a search of a guest's sites and forms on the learned potential PET-MAD (240 atoms): 128 s on 16 vCPUs (AMD EPYC).", "r²SCAN runs of the wide cell without a guest, in the DFT code, 2 runs (240 atoms): 151 to 356 s each on 16 vCPUs (AMD EPYC, Intel Xeon).", "r²SCAN relaxation and single point of a guest at one site, in the DFT code, 5 runs (240 atoms): 34 to 36 s each on one H100.", "HSE06 single points on r²SCAN's structures, in the DFT code (240 atoms): 164 s on one H100.", "PBEsol search for the perfect crystal's volume, in the DFT code (2 atoms): 4 s on 8 vCPUs (AMD EPYC).", "PBEsol single points on r²SCAN's structures, in the DFT code, 3 runs (240 atoms): 546 to 682 s each on 16 vCPUs (Intel Xeon)."]}